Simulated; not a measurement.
{"material": "amorphous Ge₂₇Si₁₄Sb₁₁Se₄₈", "family": "chalcogenide glasses", "design": {"Ge": 27, "As": 0, "Sb": 11, "Si": 14, "Ga": 0, "chalcogens": {"Se": 100}}, "nominal_atomic_percent": {"Ge": 27, "Si": 14, "Sb": 11, "Se": 48.0}, "method": "One small cell of this glass, which a learned potential quenched from the melt. r²SCAN-D3 in the DFT code relaxed the atoms without spin, in a cell whose volume the potential had set, and HSE06 was run on the result. A gap lies between a cell's highest filled and lowest empty levels at Γ. The gap without tail states leaves about four orbitals per hundred atoms out of each band. The formation energy is from the elements' crystals, with no correction. The quench is many orders of magnitude faster than any real melt's, and the glass has no hydrogen or pores, so a deposited film may be denser or lighter. This composition may crystallise or unmix when it is really melted. In tests r²SCAN-D3 lowered the potential's resting cells by 20 to 75 meV/atom, so the potential's structures are approximate.", "check_against_measurements": "None of these values has been checked against measurements.", "atoms_in_the_cell": {"Ge": 21, "Sb": 8, "Se": 37, "Si": 11}, "shows_crystalline_order": false, "formation_energy_ev_per_atom": -0.154, "r2scan_gap_ev": 0.395, "r2scan_gap_without_tail_states_ev": 1.159, "hse06_gap_ev": 0.593, "hse06_gap_without_tail_states_ev": 1.491, "relaxation": {"converged": true, "steps": 12, "energy_change_ev": -1.728, "largest_force_left_ev_per_angstrom": 0.063}, "structure_from_the_learned_potential": {"cubic_cell_side_angstrom": 13.103, "positions_angstrom": {"Ge": [[5.095, 1.33, 10.214], [10.577, 8.086, 6.236], [8.95, 2.758, 8.173], [1.913, 6.344, 10.513], [9.583, 9.811, 7.829], [0.507, 4.059, 7.672], [9.553, 5.027, 8.91], [1.798, 0.97, 3.567], [6.204, 8.148, 12.033], [3.641, 3.356, 10.199], [11.879, 11.919, 5.477], [3.692, 2.696, 0.954], [6.481, 2.288, 8.225], [2.346, 5.752, 8.108], [5.885, 6.202, 10.342], [13.025, 4.928, 11.087], [12.172, 11.989, 1.993], [6.745, 8.58, 4.356], [11.808, 9.65, 2.696], [4.473, 3.378, 4.675], [4.167, 10.683, 9.175]], "Sb": [[4.88, 4.624, 8.181], [4.947, 10.512, 11.999], [13.047, 7.739, 1.192], [3.867, 5.283, 12.005], [9.464, 8.72, 3.812], [4.228, 9.894, 6.535], [1.069, 2.754, 9.973], [8.307, 5.356, 11.247]], "Se": [[10.664, 1.431, 9.46], [9.94, 2.544, 5.993], [7.65, 2.72, 11.506], [1.567, 11.938, 1.95], [9.45, 12.43, 12.285], [8.535, 4.861, 3.405], [3.088, 11.986, 5.349], [11.894, 5.629, 8.932], [8.501, 8.657, 11.382], [11.753, 5.601, 4.613], [6.859, 11.546, 9.653], [0.249, 12.714, 11.677], [4.274, 1.388, 3.04], [6.006, 8.093, 8.659], [9.58, 12.012, 6.603], [13.05, 12.915, 7.299], [3.229, 8.585, 3.179], [2.857, 4.934, 3.497], [5.622, 10.969, 1.531], [11.16, 10.558, 9.493], [1.174, 2.372, 1.221], [2.662, 2.379, 6.189], [11.086, 2.257, 13.093], [11.658, 0.421, 3.745], [2.065, 7.362, 6.311], [8.805, 6.196, 6.883], [5.696, 6.594, 5.293], [1.736, 9.922, 9.283], [6.098, 0.868, 6.329], [3.324, 13.1, 8.892], [3.794, 0.551, 12.672], [12.897, 9.846, 4.875], [10.933, 6.218, 0.918], [6.636, 10.466, 5.784], [2.869, 9.176, 12.892], [12.524, 8.795, 11.971], [6.243, 7.217, 1.162]], "Si": [[3.878, 0.516, 6.693], [7.695, 9.48, 9.371], [10.216, 6.372, 3.046], [9.743, 4.701, 5.332], [11.526, 13.084, 13.046], [3.532, 6.788, 4.602], [5.387, 8.931, 2.422], [9.561, 1.495, 11.566], [1.546, 8.639, 11.126], [11.084, 12.485, 8.33], [1.637, 0.364, 0.227]]}}, "structure_relaxed_by_dft": {"cubic_cell_side_angstrom": 13.103, "positions_angstrom": {"Ge": [[5.232, 1.2, 10.412], [11.029, 7.928, 6.371], [8.824, 2.821, 8.312], [1.939, 6.395, 10.291], [9.746, 9.657, 7.809], [0.789, 3.805, 7.355], [9.623, 5.104, 8.941], [1.704, 1.295, 3.525], [6.163, 8.236, 11.843], [3.698, 3.221, 10.23], [11.794, 12.181, 5.653], [3.614, 2.608, 0.845], [6.402, 2.153, 8.335], [2.398, 5.681, 7.893], [5.786, 6.229, 10.284], [0.011, 4.915, 10.957], [11.925, 12.066, 2.17], [6.748, 8.553, 4.287], [11.68, 9.684, 2.908], [4.615, 3.359, 4.505], [4.076, 10.66, 9.17]], "Sb": [[4.864, 4.54, 8.236], [5.173, 10.737, 11.81], [0.026, 7.854, 1.238], [3.785, 5.277, 11.904], [9.538, 8.468, 4.089], [4.348, 9.832, 6.575], [1.111, 2.681, 9.765], [8.325, 5.727, 11.189]], "Se": [[10.483, 1.506, 9.686], [9.715, 2.458, 6.111], [7.505, 2.811, 11.583], [1.275, 12.09, 2.122], [9.203, 12.359, 12.407], [8.597, 4.703, 3.388], [3.121, 11.924, 5.471], [11.922, 5.652, 8.857], [8.64, 8.498, 11.159], [11.861, 5.23, 4.507], [7.18, 11.579, 9.573], [12.976, 12.655, 11.833], [4.121, 1.333, 3.004], [6.231, 7.991, 8.425], [9.567, 11.979, 6.789], [12.874, 0.215, 7.452], [3.422, 8.617, 3.142], [2.904, 4.843, 3.439], [5.72, 10.999, 1.558], [11.195, 10.622, 9.592], [1.02, 2.488, 1.148], [2.961, 2.473, 6.311], [10.786, 2.254, 0.177], [11.292, 0.503, 3.84], [2.095, 7.364, 6.138], [8.948, 6.152, 6.81], [5.745, 6.504, 5.225], [1.626, 10.046, 9.186], [6.187, 0.802, 6.35], [3.433, 13.079, 8.946], [3.435, 0.39, 12.618], [12.801, 10.105, 5.055], [10.997, 6.364, 0.935], [6.783, 10.441, 5.754], [3.034, 9.316, 12.713], [12.651, 8.793, 12.013], [6.358, 7.244, 0.947]], "Si": [[3.966, 0.45, 6.766], [7.775, 9.491, 9.189], [10.307, 6.189, 3.073], [9.827, 4.559, 5.314], [11.211, 13.099, 0.111], [3.588, 6.743, 4.488], [5.546, 8.926, 2.245], [9.237, 1.472, 11.799], [1.69, 8.691, 10.997], [11.005, 12.579, 8.547], [1.353, 0.393, 0.26]]}}, "run_times": ["a learned potential's quench at 0.5 K/ps in LAMMPS, 4 melts to a run, 4 runs (400 atoms): 5,257 to 5,336 s each on 4 vCPUs (Intel Xeon).", "a learned potential's quench of 6 small cells in LAMMPS (77 atoms): 269 s on 4 vCPUs (AMD EPYC).", "r²SCAN-D3 relaxation, 6 runs (77 to 82 atoms): 89 to 536 s each on 16 vCPUs (AMD EPYC, Intel Xeon).", "r²SCAN-D3 single point, 6 runs (77 to 82 atoms): 10 to 33 s each on 16 vCPUs (AMD EPYC, Intel Xeon).", "HSE06 single point, 6 runs (77 to 82 atoms): 26 to 66 s each on 16 vCPUs (AMD EPYC, Intel Xeon)."]}